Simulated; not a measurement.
{"title": "C (adatom) + Si (top layer) → C (top layer) + Si (adatom), on Si(001)-2×1, strained by +3.0% in its plane", "sort": "incorporation of an adatom", "process": "epitaxy on Si from the vapour, or its doping, pretreatment or contamination", "equation": "C (adatom) + Si (top layer) → C (top layer) + Si (adatom)", "surface": "Si(001)-2×1, strained by +3.0% in its plane: rows of dimers, eight to a cell. It is clean.", "series": [{"series": "incorporation of an adatom, as the strain changes (dopant: C; crystal: Si; face: (001)-2×1; cover: none)", "what_changes": "the strain", "here": "strained by +3.0% in its plane"}, {"series": "incorporation of an adatom, as the dopant changes (crystal: Si; face: (001)-2×1; cover: none; strain: strained by +3.0% in its plane)", "what_changes": "the dopant", "here": "C"}], "method": {"slab": "The slab has 7 atomic layers, and was built, before its strain, at the bulk's r²SCAN+rVV10 lattice constants. Its lowest two layers are held, as is the underside's ending of H. The top's reconstruction and cover were chosen, and weren't tested against others. For this record DFT relaxed all but the 64 held atoms of the slab's 145 (Si₁₁₂CH₃₂), in a periodic cell of 15.84 by 15.84 Å at 90° (2.51 nm²) that is 22.5 Å high.", "dft": "Plane-wave PAW DFT in our DFT code, with a cutoff of 510 eV (around which the plane waves fade out), the single k-point (0.25, 0.25), Gaussian smearing of 0.02 eV and a dipole correction. Structures were converged on r²SCAN+rVV10's own forces, to 0.03 eV/Å unless a doubt says otherwise, by our optimiser, in which a learned potential only chooses the next point. Each energy is then a single point with a search for lower electronic states, magnetic ones included. The values in HSE06-D3(BJ), rev-vdW-DF2 and RPBE are such single points on r²SCAN+rVV10's structures, and not those methods' own minima or saddles. RPBE has no dispersion term, so can put a state that dispersion binds, as it does a large adsorbed molecule, far too high. The values on a finer k-mesh are single points on the same structures. VASP 6.6.1 repeated r²SCAN+rVV10's single points, with its own PAW datasets and a cutoff of 600 eV.", "search": "Where a state's sites or forms were searched, that was done with the potential PET-MAD (PET-MAD-S 1.6, learned from r²SCAN without spin), with D3(BJ) added. DFT relaxed the lowest few, and its lowest is given, passing over any that were seen to have split or swapped atoms. A lower form may exist."}, "known_errors": ["This sort of energy hasn't been checked against measurements.", "On our structures, mostly of non-metals, VASP's single points repeated 133 of r²SCAN+rVV10's barriers to 0.008 eV on average (1% of their mean size), and 159 reaction energies to 0.012 eV (1%). A finer k-mesh moved such values by under 0.01 eV on average (under 1%), and by 0.17 eV at most.", "Energies are electronic ones, extrapolated to no smearing, with no zero-point, thermal or entropy terms and no spin–orbit coupling. They hold for this slab and coverage, and the slab's size wasn't varied for this case."], "values": [{"quantity": "incorporation energy", "definition": "The change in energy as an adatom of C and one Si atom of the top layer swap roles, which is negative where that is favoured. Each adatom is in the lowest place that was found near the site, other than those in which it enters the lattice, which can be lower. No path between the two was calculated.", "eV": {"r²SCAN+rVV10": -0.58, "HSE06-D3(BJ)": -0.56, "rev-vdW-DF2": -0.57, "RPBE": -0.57, "r²SCAN+rVV10 on a finer k-mesh": -0.58, "r²SCAN+rVV10 in VASP": -0.57}, "agreement": "The slab's 3 methods with dispersion agree on the sign, and span 0.02 eV, or 3% of r²SCAN+rVV10's value. RPBE, without dispersion, has the same sign as r²SCAN+rVV10."}], "notes": ["HSE06-D3(BJ)'s values are less sure, since the program warned of the state “C as an adatom” and the state “C in the top layer, and the Si atom that it displaced as an adatom nearby” (dispersion reference change).", "r²SCAN+rVV10 on a finer k-mesh's values are less sure, since the program warned of the state “C as an adatom” and the state “C in the top layer, and the Si atom that it displaced as an adatom nearby” (unconfirmed nonmagnetic state)."], "states": {"about": "All of these are r²SCAN+rVV10's, unless a key names another method. An atom's number is its place in the cell, and a bonded neighbour is any atom within about 1.3 times the sum of the covalent radii, which at a saddle can be a mere contact. Bader's charges are left out where their basins were doubtful, and on a slab with covalent bonds between like atoms, where their signs can mislead. Löwdin's are on another scale, and are too positive by the electrons that their orbitals miss, as their mean shows. A slab's gap and edges are those of the whole thin slab at its k-points, surface states and underside included, so they aren't the material's own. Those points omit Γ, so they can overstate even the slab's gap, and serve only to compare states. The dipole is the whole cell's, and is positive where its positive end is on top.", "each": [{"state": "C as an adatom", "formula": "Si₁₁₂CH₃₂", "forms_relaxed_by_dft": 2, "bonded_neighbours_Å": {"C145": "Si11 1.80, Si7 1.81, Si23 1.87", "Si11": "C145 1.80, Si12 2.40, Si23 2.48, Si27 2.52"}, "loewdin_charges_e": {"C145": -0.82, "Si11": 0.47, "mean of all atoms": 0.04}, "gap_eV": {"r²SCAN+rVV10": 0.29, "HSE06-D3(BJ)": 0.55}, "band_edges_from_the_vacuum_eV": {"r²SCAN+rVV10": {"highest_filled": -5.1, "lowest_empty": -4.81}, "HSE06-D3(BJ)": {"highest_filled": -5.17, "lowest_empty": -4.62}}, "dipole_e_Å": -0.25, "positions_Å": "Si7 8.86 4.28 14.83; Si11 9.05 7.56 14.82; Si12 11.41 7.88 15.11; Si23 7.97 5.94 13.30; Si27 8.03 9.60 13.74; C145 8.28 5.96 15.14"}, {"state": "C in the top layer, and the Si atom that it displaced as an adatom nearby", "formula": "Si₁₁₂CH₃₂", "forms_relaxed_by_dft": 8, "bonded_neighbours_Å": {"Si145": "Si12 2.37, Si28 2.38, Si16 2.44", "C11": "Si27 1.84, Si12 1.86, Si23 1.86"}, "loewdin_charges_e": {"Si145": -0.04, "C11": -0.89, "mean of all atoms": 0.04}, "gap_eV": {"r²SCAN+rVV10": 0.24, "HSE06-D3(BJ)": 0.52}, "band_edges_from_the_vacuum_eV": {"r²SCAN+rVV10": {"highest_filled": -5.04, "lowest_empty": -4.8}, "HSE06-D3(BJ)": {"highest_filled": -5.12, "lowest_empty": -4.61}}, "dipole_e_Å": -0.24, "positions_Å": "C11 8.69 7.90 14.17; Si12 10.49 8.05 14.61; Si16 11.08 11.69 14.74; Si23 8.09 6.23 13.59; Si27 8.00 9.50 13.59; Si28 11.85 9.87 13.41; Si145 11.84 9.61 15.77"}]}, "run_times": ["relaxations with the learned potential PET-MAD and D3(BJ), 2 runs (145 atoms): 363 to 437 s each on 8 vCPUs (AMD EPYC, Intel Xeon).", "r²SCAN+rVV10 relaxation in our DFT code, with the learned potential PET-MAD choosing the steps, 11 runs (145 atoms): 91 to 3,037 s each on 16 vCPUs (AMD EPYC, Intel Xeon).", "r²SCAN+rVV10 single point in our DFT code, with a search for lower electronic states, 11 runs (145 atoms): 177 to 1,938 s each on 16 vCPUs (AMD EPYC, Intel Xeon).", "rev-vdW-DF2 single point in our DFT code, with a search for lower electronic states, 2 runs (145 atoms): 58 to 334 s each on 16 vCPUs (AMD EPYC, Intel Xeon).", "RPBE single point in our DFT code, with a search for lower electronic states, 2 runs (145 atoms): 80 to 114 s each on 16 vCPUs (AMD EPYC, Intel Xeon).", "HSE06-D3(BJ) single point in our DFT code, with a search for lower electronic states, 2 runs (145 atoms): 740 to 2,487 s each on 16 vCPUs (AMD EPYC, Intel Xeon).", "r²SCAN+rVV10 single point in our DFT code, with a search for lower electronic states, 2 runs (145 atoms): 1,811 to 4,468 s each on 32 vCPUs (AMD EPYC 9755, Intel Xeon)."]}